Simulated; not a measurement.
{"formula": "SrSO3", "space_group": "Pnma", "property": "effective masses", "method": {"name": "r²SCAN without spin–orbit coupling or phonons, as the bare bands' conductivity masses, averaged over each edge's carriers at 300 K", "program": "Our DFT code and BoltzTraP2 26.3.1", "known_error": "We have no test on bands as narrow as its holes', whose masses depend strongly on the functional, and whose real carriers often hop as small polarons, while in our tests the electrons' masses of 12 semiconductors were 8% off HSE06's."}, "notes": ["A carrier's mass is the harmonic mean over directions.", "The distance to the next band is the least at one k-point, among the states within 0.1 eV of the edge.", "Coordinates of k are in the reciprocal axes of the conventional cell.", "The remaining notes are on the crystal's structure and ground state.", "The gap in r²SCAN is typically 20 to 30% too narrow, by our tests."], "caution": "The crystal's structure or ground state is in some doubt; see the notes after the results.", "structure": {"cell": {"a": 12.094, "b": 5.272, "c": 4.437}, "sites": [["Sr", "4c", 0.1388, 0.25, 0.0525], ["S", "4c", 0.4143, 0.25, 0.0083], ["O", "4c", 0.4377, 0.25, 0.6676], ["O", "8d", 0.1621, 0.5212, 0.5554]], "relaxed_in": "r²SCAN", "starting_structure": "a guess, made by putting other elements into another crystal's structure, and relaxing or resizing it with learned potentials"}, "values": {"electron_mass_mₑ": 1.7, "electron_masses_by_direction_mₑ": {"along c": 1.2, "along a": 2.0, "along b": 2.8}, "electron_density_of_states_mass_mₑ": 4.5, "effective_density_of_conduction_states_at_300_K_per_cm3": 2.4e+20, "conduction_bottom_at": "near k = (0, 0.3, 0.46)", "distance_to_the_next_conduction_band_eV": 0.0, "hole_mass_mₑ": 3.7, "hole_masses_by_direction_mₑ": {"along c": 2.2, "along b": 4.1, "along a": 8.9}, "hole_density_of_states_mass_mₑ": 5.9, "effective_density_of_valence_states_at_300_K_per_cm3": 3.6e+20, "valence_top_at": "zone-boundary point k = (0, 0.5, 0.5)", "distance_to_the_next_valence_band_eV": 0.0}, "ground_state": {"method": "r²SCAN", "program": "our DFT code", "energy_above_hull_meV_per_atom": 71, "magnetic_order": "none"}, "notes_on_the_results": {"notes": ["Two bands meet at the valence top, to within 5 meV.", "The remaining notes are on the crystal's structure and ground state.", "Only estimates put some other structures of this formula higher, so one may still be lower. They rest partly on a stored DFT result in ABINIT's r²SCAN, shifted by a fit to the scale of our DFT code's r²SCAN, and partly on a structure that a learned potential relaxed, and DFT didn't."]}, "run_times": {"this_property": ["Our DFT code, r²SCAN single point with band energies, 6 runs (20 atoms, 40 k-points): from 8 s (bands at 38 k-points) to 16 s (bands at 320 k-points) on 16 vCPUs, summing to 78 s.", "Our DFT code, r²SCAN single point with band energies (20 atoms, 40 k-points, bands at 1 k-point): 10 s on 4 vCPUs (AMD EPYC).", "BoltzTraP2, band interpolation and Boltzmann transport (20 atoms, 8 bands, 523 irreducible k-points): 21 s on 4 vCPUs (Intel Xeon).", "Together these used 23 vCPU-minutes."]}}